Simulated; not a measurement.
{"formula": "AlTc3O12", "space_group": "R3c", "property": "band gap", "method": {"name": "HSE06, without phonons or spin–orbit coupling, but for the values that name the coupling", "program": "dft"}, "notes": ["Coordinates of k are in the reciprocal axes of the conventional cell."], "structure": {"cell": {"a": 8.34, "c": 26.735}, "sites": [["Al", "6a", 0, 0, 0], ["Tc", "18b", 0.0106, 0.3055, 0.0903], ["O", "18b", 0.0744, 0.2123, 0.0403], ["O", "18b", 0.1779, 0.4215, 0.4017], ["O", "18b", 0.1898, 0.3907, 0.2931], ["O", "18b", 0.204, 0.4575, 0.1257]], "relaxed_in": "r²SCAN", "starting_structure": "a guess, made by putting other elements into another crystal's structure, and relaxing or resizing it with learned potentials"}, "values": {"band_gap_eV": 4.68, "gap_type": "direct", "valence_top_at": "Γ", "conduction_bottom_at": "Γ", "least_direct_gap_eV": 4.68, "band_gap_with_spin_orbit_eV": 4.68}, "ground_state": {"method": "r²SCAN", "program": "dft", "energy_above_hull_meV_per_atom": 0, "band_gap_eV": 3.65, "magnetic_order": "none"}, "notes_on_the_results": {"notes": ["The valence bands are as high at the zone-boundary point k = (0, 0.5, 1), to within 0.01 eV.", "Spin–orbit coupling doesn't change the gap in r²SCAN on this structure, and so is taken not to change HSE06's."], "on_the_method": {"known_error": "In our tests on 35 oxides of early transition metals to which it gave over 4 eV, HSE06's gap was always wider than the measured one, mostly an edge of absorption, by 1.0 eV on average."}}, "run_times": {"this_property": ["HSE06 single point with band energies (32 atoms, 16 k-points, bands at 3 k-points): 1.9 min on 16 vCPUs (Intel Xeon).", "r²SCAN+SOC single point with band energies (32 atoms, 25 k-points, with a search for the band edges over many further k-points): 2.0 min on 16 vCPUs (Intel Xeon).", "Together these used 62 vCPU-minutes.", "Of these, the runs added for a study of the band edges with spin–orbit coupling (methods run: r²SCAN+SOC) used 32 vCPU-minutes.", "A calculation may also rest on runs that weren't added for it."]}}